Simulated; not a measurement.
{"series": "Ordered monolayers: R = 1H,1H,2H,2H-perfluorodecyl; bare Co(0001); 3.81 molecules per nm²", "what_changes": "the head", "about": "These values are gathered from the members' own records, and the series may have further members that aren't given here. A pair of members is compared in the methods that have both. The methods disagree on it if two put it in opposite orders, each by more than any stated margin, and it's otherwise too close to tell if one is within that margin. Signs are counted likewise. A percentage is null where the mean size is within the margin. Agreement between methods doesn't show that they're right.", "quantities": [{"quantity": "the energy of the equation, per molecule, in eV", "methods_and_checks": ["Plane-wave PAW DFT in VASP 6.6.1, at 0 K with no vibrations. rev-vdW-DF2 relaxed the structures, and r²SCAN+rVV10, optB88-vdW and BEEF-vdW are single points on those. These calculations missed our marks against measured monolayers, as their changes of work function are off by 69 to 87%, mostly too negative, and their energies are unchecked. A second, harder search of 55 random layers found a packing over 0.1 eV lower for 3 of them, by up to 0.3 eV (16%). It moved their changes of work function, which depend strongly on the packing, by about 0.14 eV (12%) on average, and by up to 1.6 eV."], "members": [{"member": "R–COOH → RCOO* + ½ H₂", "note": "r²SCAN+rVV10 gave no energy, since one of its runs didn't converge, lost its magnetism or stopped.", "rev-vdW-DF2": -1.64, "optB88-vdW": -2.26, "BEEF-vdW": -1.53}, {"member": "R–C≡CH → RCC* + ½ H₂", "rev-vdW-DF2": -2.76, "r²SCAN+rVV10": -2.92, "optB88-vdW": -3.1, "BEEF-vdW": -2.16}, {"member": "R–NH₂ → RNH₂*", "rev-vdW-DF2": -1.55, "r²SCAN+rVV10": -1.86, "optB88-vdW": -2.09, "BEEF-vdW": -1.34}, {"member": "R–OH → RO* + ½ H₂", "rev-vdW-DF2": -1.38, "r²SCAN+rVV10": -1.77, "optB88-vdW": -1.95, "BEEF-vdW": -1.23}, {"member": "R–PO(OH)₂ → RPO₃* + H₂", "rev-vdW-DF2": -1.97, "r²SCAN+rVV10": -2.43, "optB88-vdW": -2.63, "BEEF-vdW": -1.67}, {"member": "R–SH → RS* + ½ H₂", "rev-vdW-DF2": -2.36, "r²SCAN+rVV10": -2.6, "optB88-vdW": -2.83, "BEEF-vdW": -2.05}, {"member": "R–SO₃H → RSO₃* + ½ H₂", "rev-vdW-DF2": -2.0, "r²SCAN+rVV10": -2.46, "optB88-vdW": -2.65, "BEEF-vdW": -1.77}], "agreement": {"margin": 0.1, "all methods": {"on_each_member's_sign": {"agree": 7, "disagree": 0}, "on_each_pair's_order": {"agree": 18, "disagree": 0, "too_close_to_tell": 3}}, "optB88-vdW against rev-vdW-DF2": {"on_each_member's_sign": {"agree": 7, "disagree": 0}, "on_each_pair's_order": {"agree": 19, "disagree": 0, "too_close_to_tell": 2}, "mean_difference": -0.55, "mean_absolute_difference_as_percent_of_the_mean_size": 28.2, "mean_absolute_difference_in_changes_between_members_as_percent_of_their_mean_size": 22.9}, "BEEF-vdW against rev-vdW-DF2": {"on_each_member's_sign": {"agree": 7, "disagree": 0}, "on_each_pair's_order": {"agree": 19, "disagree": 0, "too_close_to_tell": 2}, "mean_difference": 0.273, "mean_absolute_difference_as_percent_of_the_mean_size": 14.0, "mean_absolute_difference_in_changes_between_members_as_percent_of_their_mean_size": 30.7}, "r²SCAN+rVV10 against rev-vdW-DF2": {"on_each_member's_sign": {"agree": 6, "disagree": 0}, "on_each_pair's_order": {"agree": 13, "disagree": 0, "too_close_to_tell": 2}, "mean_difference": -0.337, "mean_absolute_difference_as_percent_of_the_mean_size": 16.8, "mean_absolute_difference_in_changes_between_members_as_percent_of_their_mean_size": 23.9}}}, {"quantity": "the change of work function, in eV", "methods_and_checks": ["Plane-wave PAW DFT in VASP 6.6.1, at 0 K with no vibrations. rev-vdW-DF2 relaxed the structures, and r²SCAN+rVV10, optB88-vdW and BEEF-vdW are single points on those. These calculations missed our marks against measured monolayers, as their changes of work function are off by 69 to 87%, mostly too negative, and their energies are unchecked. A second, harder search of 55 random layers found a packing over 0.1 eV lower for 3 of them, by up to 0.3 eV (16%). It moved their changes of work function, which depend strongly on the packing, by about 0.14 eV (12%) on average, and by up to 1.6 eV."], "members": [{"member": "R–COOH → RCOO* + ½ H₂", "note": "r²SCAN+rVV10 gave no energy, since one of its runs didn't converge, lost its magnetism or stopped.", "rev-vdW-DF2": 0.66, "optB88-vdW": 0.73, "BEEF-vdW": 0.87}, {"member": "R–C≡CH → RCC* + ½ H₂", "rev-vdW-DF2": 0.76, "r²SCAN+rVV10": 0.68, "optB88-vdW": 0.82, "BEEF-vdW": 0.96}, {"member": "R–NH₂ → RNH₂*", "rev-vdW-DF2": -1.57, "r²SCAN+rVV10": -1.65, "optB88-vdW": -1.56, "BEEF-vdW": -1.44}, {"member": "R–OH → RO* + ½ H₂", "rev-vdW-DF2": 0.29, "r²SCAN+rVV10": 0.27, "optB88-vdW": 0.34, "BEEF-vdW": 0.47}, {"member": "R–PO(OH)₂ → RPO₃* + H₂", "rev-vdW-DF2": 0.73, "r²SCAN+rVV10": 0.65, "optB88-vdW": 0.81, "BEEF-vdW": 0.99}, {"member": "R–SH → RS* + ½ H₂", "rev-vdW-DF2": 0.21, "r²SCAN+rVV10": 0.17, "optB88-vdW": 0.27, "BEEF-vdW": 0.41}, {"member": "R–SO₃H → RSO₃* + ½ H₂", "rev-vdW-DF2": -0.52, "r²SCAN+rVV10": -0.57, "optB88-vdW": -0.47, "BEEF-vdW": -0.29}], "agreement": {"margin": 0.3, "all methods": {"on_each_member's_sign": {"agree": 4, "disagree": 0, "too_close_to_tell": 3}, "on_each_pair's_order": {"agree": 17, "disagree": 0, "too_close_to_tell": 4}}, "optB88-vdW against rev-vdW-DF2": {"on_each_member's_sign": {"agree": 5, "disagree": 0, "too_close_to_tell": 2}, "on_each_pair's_order": {"agree": 17, "disagree": 0, "too_close_to_tell": 4}, "mean_difference": 0.0543, "mean_absolute_difference_as_percent_of_the_mean_size": 8.0, "mean_absolute_difference_in_changes_between_members_as_percent_of_their_mean_size": 2.6}, "BEEF-vdW against rev-vdW-DF2": {"on_each_member's_sign": {"agree": 4, "disagree": 0, "too_close_to_tell": 3}, "on_each_pair's_order": {"agree": 17, "disagree": 0, "too_close_to_tell": 4}, "mean_difference": 0.201, "mean_absolute_difference_as_percent_of_the_mean_size": 29.7, "mean_absolute_difference_in_changes_between_members_as_percent_of_their_mean_size": 5.0}, "r²SCAN+rVV10 against rev-vdW-DF2": {"on_each_member's_sign": {"agree": 4, "disagree": 0, "too_close_to_tell": 2}, "on_each_pair's_order": {"agree": 13, "disagree": 0, "too_close_to_tell": 2}, "mean_difference": -0.0583, "mean_absolute_difference_as_percent_of_the_mean_size": 8.6, "mean_absolute_difference_in_changes_between_members_as_percent_of_their_mean_size": 2.9}}}]}